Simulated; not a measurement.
{"series": "The (100) films of CoSi (B20) with both faces ending in Co and Si that, as cut, lies 0.87 Å above the next layer, of Co and Si, with H on the upper face", "what_changes": "the thickness", "about": "These values are gathered from the members' own records, and the series may have further members that aren't given here. A pair of members is compared in the methods that have both. The methods disagree on it if two put it in opposite orders, each by more than any stated margin, and it's otherwise too close to tell if one is within that margin. Signs are counted likewise. A percentage is null where the mean size is within the margin. Agreement between methods doesn't show that they're right.", "quantities": [{"quantity": "the ballistic conductance per area along [010], in 1/(fΩ m²)", "methods_and_checks": ["Plane-wave DFT in VASP, for perfect, free-standing cuts through the crystal, relaxed in r²SCAN, and scaled to each other method's lattice. The cover has one atom in each repeat of the bare film, or 5.2 per nm². It's perfectly ordered, so it changes the bands but scatters nothing. Its atoms lie 4.4 Å apart, in rows that are 4.4 Å apart and run at 0° to [010] and 90° to [001]. Sizes are nominal. The ballistic conductance counts the open channels at 300 K, and isn't a resistivity. It hasn't been checked against measurements."], "members": [{"member": "0.66 nm, of Co6HSi6", "note": "It has moments in r²SCAN, unlike the bulk in these runs. r²SCAN tends to overestimate a metal's moments, so they may be too large or spurious. Of the bare film. The methods differ by over half on the largest moment, which is part of their spread. Of the bare film. In RPBE the conductance changes by over half within 0.1 eV of the chemical potential, so a small error in the levels would move it much.", "r²SCAN": 0.277, "PBEsol": 0.408, "RPBE": 0.351}, {"member": "1.10 nm, of Co10HSi10", "note": "It has moments in r²SCAN, unlike the bulk in these runs. r²SCAN tends to overestimate a metal's moments, so they may be too large or spurious. The methods differ by over half on the largest moment, which is part of their spread.", "r²SCAN": 0.212, "PBEsol": 0.312, "RPBE": 0.289}, {"member": "1.75 nm, of Co16HSi16", "note": "It has moments in r²SCAN, unlike the bulk in these runs. r²SCAN tends to overestimate a metal's moments, so they may be too large or spurious. The methods differ by over half on the largest moment, which is part of their spread.", "r²SCAN": 0.18, "PBEsol": 0.219, "RPBE": 0.191}], "agreement": {"margin": 0.002, "all methods": {"on_each_member's_sign": {"agree": 3, "disagree": 0}, "on_each_pair's_order": {"agree": 3, "disagree": 0}}, "PBEsol against r²SCAN": {"on_each_member's_sign": {"agree": 3, "disagree": 0}, "on_each_pair's_order": {"agree": 3, "disagree": 0}, "mean_difference": 0.09, "mean_absolute_difference_as_percent_of_the_mean_size": 40.4, "mean_absolute_difference_in_changes_between_members_as_percent_of_their_mean_size": 94.8}, "RPBE against r²SCAN": {"on_each_member's_sign": {"agree": 3, "disagree": 0}, "on_each_pair's_order": {"agree": 3, "disagree": 0}, "mean_difference": 0.054, "mean_absolute_difference_as_percent_of_the_mean_size": 24.2, "mean_absolute_difference_in_changes_between_members_as_percent_of_their_mean_size": 68.0}}}, {"quantity": "the ballistic conductance per area along [001], in 1/(fΩ m²)", "methods_and_checks": ["Plane-wave DFT in VASP, for perfect, free-standing cuts through the crystal, relaxed in r²SCAN, and scaled to each other method's lattice. The cover has one atom in each repeat of the bare film, or 5.2 per nm². It's perfectly ordered, so it changes the bands but scatters nothing. Its atoms lie 4.4 Å apart, in rows that are 4.4 Å apart and run at 0° to [010] and 90° to [001]. Sizes are nominal. The ballistic conductance counts the open channels at 300 K, and isn't a resistivity. It hasn't been checked against measurements."], "members": [{"member": "0.66 nm, of Co6HSi6", "note": "It has moments in r²SCAN, unlike the bulk in these runs. r²SCAN tends to overestimate a metal's moments, so they may be too large or spurious. Of the bare film. The methods differ by over half on the largest moment, which is part of their spread. Of the bare film. In RPBE the conductance changes by over half within 0.1 eV of the chemical potential, so a small error in the levels would move it much.", "r²SCAN": 0.229, "PBEsol": 0.346, "RPBE": 0.294}, {"member": "1.10 nm, of Co10HSi10", "note": "It has moments in r²SCAN, unlike the bulk in these runs. r²SCAN tends to overestimate a metal's moments, so they may be too large or spurious. The methods differ by over half on the largest moment, which is part of their spread.", "r²SCAN": 0.143, "PBEsol": 0.257, "RPBE": 0.238}, {"member": "1.75 nm, of Co16HSi16", "note": "It has moments in r²SCAN, unlike the bulk in these runs. r²SCAN tends to overestimate a metal's moments, so they may be too large or spurious. The methods differ by over half on the largest moment, which is part of their spread.", "r²SCAN": 0.13, "PBEsol": 0.173, "RPBE": 0.153}], "agreement": {"margin": 0.002, "all methods": {"on_each_member's_sign": {"agree": 3, "disagree": 0}, "on_each_pair's_order": {"agree": 3, "disagree": 0}}, "PBEsol against r²SCAN": {"on_each_member's_sign": {"agree": 3, "disagree": 0}, "on_each_pair's_order": {"agree": 3, "disagree": 0}, "mean_difference": 0.0913, "mean_absolute_difference_as_percent_of_the_mean_size": 54.6, "mean_absolute_difference_in_changes_between_members_as_percent_of_their_mean_size": 74.7}, "RPBE against r²SCAN": {"on_each_member's_sign": {"agree": 3, "disagree": 0}, "on_each_pair's_order": {"agree": 3, "disagree": 0}, "mean_difference": 0.061, "mean_absolute_difference_as_percent_of_the_mean_size": 36.5, "mean_absolute_difference_in_changes_between_members_as_percent_of_their_mean_size": 72.7}}}, {"quantity": "the adsorption energy over half a molecule, in eV", "methods_and_checks": ["Plane-wave DFT in VASP, for perfect, free-standing cuts through the crystal, relaxed in r²SCAN, and scaled to each other method's lattice. The cover has one atom in each repeat of the bare film, or 5.2 per nm². It's perfectly ordered, so it changes the bands but scatters nothing. Its atoms lie 4.4 Å apart, in rows that are 4.4 Å apart and run at 0° to [010] and 90° to [001]. Sizes are nominal. The ballistic conductance counts the open channels at 300 K, and isn't a resistivity. It hasn't been checked against measurements."], "members": [{"member": "0.66 nm, of Co6HSi6", "note": "It has moments in r²SCAN, unlike the bulk in these runs. r²SCAN tends to overestimate a metal's moments, so they may be too large or spurious. Of the bare film. The methods differ by over half on the largest moment, which is part of their spread. Of the bare film. In RPBE the conductance changes by over half within 0.1 eV of the chemical potential, so a small error in the levels would move it much.", "r²SCAN": -0.32, "PBEsol": -0.26, "RPBE": -0.02}, {"member": "1.10 nm, of Co10HSi10", "note": "It has moments in r²SCAN, unlike the bulk in these runs. r²SCAN tends to overestimate a metal's moments, so they may be too large or spurious. The methods differ by over half on the largest moment, which is part of their spread.", "r²SCAN": -0.34, "PBEsol": -0.29, "RPBE": -0.06}, {"member": "1.75 nm, of Co16HSi16", "note": "It has moments in r²SCAN, unlike the bulk in these runs. r²SCAN tends to overestimate a metal's moments, so they may be too large or spurious. The methods differ by over half on the largest moment, which is part of their spread.", "r²SCAN": -0.34, "PBEsol": -0.3, "RPBE": -0.08}], "agreement": {"margin": 0.03, "all methods": {"on_each_member's_sign": {"agree": 2, "disagree": 0, "too_close_to_tell": 1}, "on_each_pair's_order": {"agree": 0, "disagree": 0, "too_close_to_tell": 3}}, "PBEsol against r²SCAN": {"on_each_member's_sign": {"agree": 3, "disagree": 0}, "on_each_pair's_order": {"agree": 0, "disagree": 0, "too_close_to_tell": 3}, "mean_difference": 0.05, "mean_absolute_difference_as_percent_of_the_mean_size": 15.0, "mean_absolute_difference_in_changes_between_members_as_percent_of_their_mean_size": null}, "RPBE against r²SCAN": {"on_each_member's_sign": {"agree": 2, "disagree": 0, "too_close_to_tell": 1}, "on_each_pair's_order": {"agree": 0, "disagree": 0, "too_close_to_tell": 3}, "mean_difference": 0.28, "mean_absolute_difference_as_percent_of_the_mean_size": 84.0, "mean_absolute_difference_in_changes_between_members_as_percent_of_their_mean_size": null}}}]}